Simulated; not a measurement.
{"material": "Pnma ScAlO₃(001) on P-3m1 BaMg₂P₂(10-11)", "family": "junctions of semiconductors and insulators", "design": {"substrate": "BaMg2P2", "film": "ScAlO3", "fit": 1}, "method": "One abrupt interface between two stoichiometric slabs in vacuum, at 0 K, with the film strained to the substrate. Indices are on the axes of each space group's standard setting. Each crystal was relaxed beforehand in r²SCAN+rVV10 in VASP. The learned potential PET-MAD ranked its faces and endings, and with D3 chose the arrangement, and but for magnetic metals and some other magnets set the film's thinning and inner displacements and each slab's far face, which DFT holds as they are. r²SCAN+rVV10 in our DFT code (PAW, 480 eV, dipole correction) relaxed up to 6 Å on each side of the interface, and the same atoms of each slab alone, for up to three pairs of endings. The values are those of the pair with the highest work of separation less the cost of its two cuts, which is the potential's less what the bare slabs gain in DFT. Band edges are those of the unstrained bulk crystals in HSE06, plus any spin–orbit shift from r²SCAN in VASP, lined up by the atoms' potentials in each slab's middle, and followed to the interface along any field there.", "check_against_measurements": {"summary": "The valence offsets were compared with published measurements on 103 pairs, whatever face was measured, and the conduction offsets on 40, many of them derived from measured gaps. They were 0.91 and 0.93 eV off (root mean square). Half of the valence offsets were within 0.38 eV, but 19 missed by over 1 eV, and the worst by 3.9 eV. Sorted afterwards, those with a face that is said to be made neutral by a partly filled plane, or with a warning of a field, did no better than predicting no change, and those with a gap of over 6 eV were about 1.2 eV off. The work and the dipole are unchecked. About a fifth of the library was added after this comparison: most of its magnets, ordered alloys and semimetals, every crystal of over 24 atoms, and those with Pr, Nd or a noble gas.", "properties": {"valence offset": {"bar": "missed, with a mean error in a change of 0.92 eV, against a bar of 0.35 and 1.76 for predicting no change", "least_change_taken_as_resolved": "0.95 eV"}, "conduction offset": {"bar": "missed, with a mean error in a change of 0.70 eV, against a bar of 0.35 and 1.42 for predicting no change", "least_change_taken_as_resolved": "0.95 eV"}}}, "warnings": ["Nothing tests how far the two crystals would react in time, or whether this interface could be grown. Other faces, endings or oxygen contents can give very different values."], "substrate": {"formula": "BaMg2P2", "space_group": "P-3m1", "lattice_lengths_A": [4.35, 4.35, 7.578], "face": "(10-11)", "cells_in_the_ending": 1, "outer_planes_before_relaxing": "Mg, BaP at 0.9 Å, P at 1.2 Å, Mg at 2.0 Å", "on_the_relaxed_bare_face": "each element's outermost atom lies at a depth of 0.0 Å for Mg, 0.4 Å for P and 0.5 Å for Ba", "hse06_gap_eV": 1.76, "r2scan_rvv10_gap_without_spin_orbit_coupling_eV": 1.44, "spin_orbit_coupling_included": true, "bare_ionisation_energy_eV": 4.0, "bare_electron_affinity_eV": 2.24}, "film": {"formula": "ScAlO3", "space_group": "Pnma", "lattice_lengths_A": [5.224, 7.183, 4.926], "face": "(001)", "cells_in_the_ending": 1, "outer_planes_before_relaxing": "O₂, O at 0.4 Å, Sc₂Al₂ at 0.9 Å, O at 1.5 Å", "on_the_relaxed_bare_face": "each element's outermost atom lies at a depth of 0.0 Å for O, 0.4 Å for Sc and 0.8 Å for Al", "note": "The lattice lengths are the unstrained crystal's, and the bare levels the strained film's.", "hse06_gap_eV": 6.54, "r2scan_rvv10_gap_without_spin_orbit_coupling_eV": 5.15, "spin_orbit_coupling_included": false, "bare_ionisation_energy_eV": 7.45, "bare_electron_affinity_eV": 0.92}, "fit": "2 cells of ScAlO₃(001) on 2 of BaMg₂P₂(10-11), with [1-10] along [1-210], in 73.6 Å² and 230 atoms; the film is strained by +2.3% and −4.1% in the plane and +0.8% along its normal", "values": {"valence_offset_eV": -2.85, "conduction_offset_eV": 1.93, "work_of_separation_J_per_m2": 0.99, "shortest_distance_across_A": 1.99, "interface_dipole_eV": 0.61, "alignment": "straddling (type I), with the lower conduction edge in BaMg₂P₂ and the higher valence edge in BaMg₂P₂"}, "standard_errors": {}, "definitions": {"valence_offset_eV": "The film's valence edge less the substrate's.", "conduction_offset_eV": "The film's conduction edge less the substrate's.", "work_of_separation_J_per_m2": "The energy to part the interface into two relaxed slabs, with the film still strained.", "shortest_distance_across_A": "The shortest distance between an atom of the substrate and one of the film.", "interface_dipole_eV": "How far joining raises the film's levels against the substrate's, from where a common vacuum level puts them."}, "search": ["the learned potential PET-MAD, with D3's dispersion, relaxed 32 placings, and has a work of separation of 1.03 J/m² for this one", "BaMg₂P₂ ends, before relaxing and in one cell of its face, in Mg, BaP at 0.9 Å, P at 1.2 Å, Mg at 2.0 Å", "ScAlO₃ ends, before relaxing and in one cell of its face, in O₂, O at 0.4 Å, Sc₂Al₂ at 0.9 Å, O at 1.5 Å"], "other_endings": [], "bonding": "shortest distance across 1.99 Å (O–Mg, the film's atom first); contacts within 1.17 times their covalent radii and 0.7 Å of both atoms' shortest: O–Mg 2.7 per nm² at 1.99–2.06 Å, O–Ba 4.1 per nm² at 2.62–3.13 Å, Sc–P 4.1 per nm² at 2.93–3.16 Å, Sc–Ba 1.4 per nm² at 3.40 Å", "structure": {"cell_A": [[-8.7, 0.0, 0.0], [-2.175, -8.463, 0.0], [0.0, 0.0, 56.0]], "symbols": "Mg P Ba P Mg Mg P Ba P Mg Mg P Ba P Mg Mg P Ba P Mg Mg P Ba P Mg Mg P Ba P Mg Mg P Ba P Mg Mg P Ba P Mg Mg P Ba P Mg Mg P Ba P Mg Mg P Ba P Mg Mg P Ba P Mg Mg P Ba P Mg Mg P Ba P Mg O O O Sc Al Al Sc O O O O O O Sc Al Al Sc O O O O O O Sc Al Al Sc O O O O O O Sc Al Al Sc O O O O O O Sc Al Al Sc O O O O O O Sc Al Al Sc O O O O O O Sc Al Al Sc O O O O O O Sc Al Al Sc O O O O O O Sc Al Al Sc O O O O O O Sc Al Al Sc O O O O O O Sc Al Al Sc O O O O O O Sc Al Al Sc O O O O O O Sc Al Al Sc O O O O O O Sc Al Al Sc O O O O O O Sc Al Al Sc O O O O O O Sc Al Al Sc O O O", "substrate_atoms": 70, "positions_from_the_learned_potential_A": [[-6.52, -5.28, 6.77], [-4.35, -4.05, 7.17], [-6.52, -1.57, 7.28], [-6.52, -7.64, 7.62], [-4.35, -6.47, 8.44], [-4.35, -3.61, 9.76], [-6.53, -2.36, 10.51], [-6.53, -8.39, 10.76], [-4.35, -5.94, 10.97], [-6.52, -4.71, 11.72], [-6.52, -1.92, 13.14], [-4.35, -0.69, 13.93], [-4.35, -6.71, 14.12], [-6.52, -4.27, 14.31], [-4.35, -3.03, 15.09], [-4.35, -0.25, 16.51], [-4.35, -7.47, 17.3], [-6.52, -5.03, 17.49], [-4.35, -2.59, 17.68], [-6.52, -1.35, 18.47], [-4.35, -7.03, 19.89], [-6.52, -5.79, 20.67], [-4.35, -3.35, 20.86], [-6.52, -0.91, 21.05], [-6.52, -8.14, 21.84], [-6.52, -5.36, 23.26], [-4.36, -4.15, 23.97], [-6.52, -1.68, 24.26], [-6.57, -7.69, 24.46], [-4.33, -6.54, 25.12], [-4.32, -3.63, 26.47], [-6.47, -2.54, 27.47], [-6.59, -8.41, 27.73], [-4.21, -6.17, 27.6], [-6.24, -4.92, 28.36], [-2.17, -5.28, 6.77], [-8.7, -4.05, 7.17], [-2.17, -1.57, 7.28], [-2.17, -7.64, 7.62], [-8.7, -6.47, 8.44], [-8.7, -3.61, 9.76], [-2.18, -2.36, 10.51], [-2.18, -8.39, 10.76], [-8.7, -5.94, 10.97], [-2.17, -4.71, 11.72], [-2.17, -1.92, 13.14], [-8.7, -0.69, 13.93], [-8.7, -6.71, 14.12], [-2.17, -4.27, 14.31], [-8.7, -3.03, 15.09], [-8.7, -0.25, 16.51], [-8.7, -7.47, 17.3], [-2.17, -5.03, 17.49], [-8.7, -2.59, 17.68], [-2.17, -1.35, 18.47], [-8.7, -7.03, 19.89], [-2.17, -5.79, 20.67], [-8.7, -3.35, 20.86], [-2.17, -0.91, 21.05], [-2.17, -8.14, 21.84], [-2.17, -5.36, 23.26], [-8.69, -4.12, 24.04], [-2.17, -1.68, 24.22], [-2.13, -7.7, 24.41], [-8.71, -6.4, 25.28], [-8.7, -3.62, 26.67], [-2.24, -2.36, 27.23], [-8.59, -0.12, 27.67], [-8.71, -5.86, 28.04], [-2.32, -4.66, 28.28], [-4.64, -2.55, 49.22], [-2.2, -0.65, 49.23], [-7.17, -2.39, 48.98], [-8.22, -6.65, 48.51], [-8.51, -3.43, 48.41], [-5.83, -1.35, 48.41], [-5.82, -4.13, 48.52], [-6.95, -8.31, 48.53], [-7.18, -0.19, 47.47], [-0.58, -1.83, 47.47], [-5.55, -2.17, 46.78], [-7.78, -3.91, 46.78], [-3.06, -2.08, 46.51], [-7.52, -1.94, 46.06], [-6.98, -5.45, 45.95], [-4.27, -3.34, 45.95], [-4.28, -0.49, 45.74], [-8.76, -0.33, 45.35], [-6.2, -0.13, 44.97], [-6.33, -6.99, 44.97], [-4.57, -2.25, 44.37], [-2.51, -0.65, 44.37], [-7.13, -2.44, 44.03], [-8.12, -6.8, 43.52], [-8.63, -3.31, 43.44], [-5.91, -1.2, 43.44], [-5.89, -4.06, 43.36], [-6.87, -8.42, 42.86], [-7.24, -0.14, 42.51], [-0.62, -1.75, 42.51], [-5.61, -2.25, 41.89], [-7.68, -3.86, 41.89], [-3.06, -2.07, 41.55], [-7.52, -1.94, 41.04], [-7.0, -5.43, 40.96], [-4.28, -3.31, 40.96], [-4.31, -0.45, 40.88], [-8.76, -0.33, 40.37], [-6.22, -0.14, 40.03], [-6.31, -6.99, 40.03], [-4.59, -2.25, 39.41], [-2.51, -0.65, 39.41], [-7.13, -2.44, 39.07], [-8.12, -6.8, 38.56], [-8.63, -3.31, 38.48], [-5.91, -1.2, 38.48], [-5.89, -4.06, 38.4], [-6.87, -8.42, 37.89], [-7.24, -0.14, 37.54], [-0.62, -1.75, 37.55], [-5.61, -2.25, 36.93], [-7.68, -3.86, 36.93], [-3.06, -2.07, 36.58], [-7.52, -1.94, 36.07], [-7.0, -5.43, 36.0], [-4.28, -3.31, 36.0], [-4.31, -0.45, 35.92], [-8.76, -0.33, 35.41], [-6.22, -0.15, 35.06], [-6.31, -6.99, 35.08], [-4.59, -2.26, 34.43], [-2.52, -0.64, 34.46], [-7.12, -2.47, 34.06], [-8.14, -6.79, 33.63], [-8.6, -3.31, 33.46], [-5.96, -1.21, 33.49], [-5.83, -4.05, 33.45], [-6.89, -8.42, 32.97], [-7.25, -0.1, 32.68], [-0.79, -1.78, 32.66], [-5.46, -2.28, 31.86], [-7.6, -3.99, 31.89], [-3.07, -2.01, 30.89], [-6.96, -2.51, 30.37], [-6.77, -5.66, 31.13], [-4.09, -3.56, 31.0], [-4.38, -0.41, 31.1], [-2.56, -8.4, 30.23], [-6.34, -0.46, 30.16], [-6.02, -7.06, 30.19], [-10.08, -6.78, 49.22], [-7.64, -4.88, 49.23], [-3.9, -6.62, 48.98], [-2.79, -2.42, 48.51], [-5.24, -7.67, 48.41], [-2.57, -5.58, 48.41], [-2.56, -8.36, 48.52], [-1.52, -4.08, 48.53], [-3.92, -4.43, 47.47], [-6.02, -6.06, 47.47], [-2.29, -6.4, 46.78], [-4.52, -8.14, 46.78], [-8.5, -6.31, 46.51], [-4.26, -6.17, 46.06], [-1.54, -1.22, 45.95], [-9.7, -7.57, 45.95], [-9.72, -4.72, 45.74], [-5.5, -4.56, 45.35], [-2.94, -4.36, 44.97], [-0.89, -2.76, 44.97], [-10.01, -6.48, 44.37], [-7.95, -4.88, 44.37], [-3.87, -6.68, 44.03], [-2.68, -2.57, 43.52], [-5.37, -7.55, 43.44], [-2.65, -5.43, 43.44], [-2.62, -8.29, 43.36], [-1.43, -4.18, 42.86], [-3.97, -4.37, 42.51], [-6.06, -5.98, 42.51], [-2.34, -6.49, 41.89], [-4.42, -8.1, 41.89], [-8.5, -6.3, 41.55], [-4.25, -6.17, 41.04], [-1.56, -1.2, 40.96], [-9.72, -7.54, 40.96], [-9.75, -4.69, 40.88], [-5.5, -4.56, 40.37], [-2.96, -4.37, 40.03], [-0.87, -2.76, 40.03], [-10.03, -6.49, 39.41], [-7.95, -4.88, 39.41], [-3.87, -6.68, 39.07], [-2.68, -2.57, 38.56], [-5.37, -7.55, 38.48], [-2.65, -5.43, 38.48], [-2.62, -8.29, 38.4], [-1.43, -4.18, 37.89], [-3.97, -4.37, 37.54], [-6.06, -5.98, 37.55], [-2.34, -6.49, 36.93], [-4.42, -8.1, 36.93], [-8.5, -6.3, 36.58], [-4.25, -6.17, 36.07], [-1.56, -1.2, 36.0], [-9.72, -7.54, 36.0], [-9.75, -4.69, 35.92], [-5.5, -4.56, 35.41], [-2.93, -4.36, 35.03], [-0.88, -2.76, 35.04], [-10.02, -6.47, 34.45], [-7.95, -4.86, 34.44], [-3.85, -6.67, 34.09], [-2.64, -2.61, 33.68], [-5.35, -7.52, 33.52], [-2.64, -5.46, 33.44], [-2.65, -8.31, 33.45], [-1.39, -4.21, 32.85], [-3.9, -4.25, 32.64], [-6.09, -5.99, 32.72], [-2.29, -6.59, 31.94], [-4.46, -8.2, 31.94], [-8.46, -6.37, 31.37], [-3.85, -6.74, 30.53], [-1.33, -1.38, 30.99], [-9.63, -7.78, 31.08], [-9.57, -4.58, 30.94], [-5.66, -4.37, 30.26], [-2.86, -4.68, 30.2], [-9.05, -2.69, 30.2]], "relaxed_positions_A": [[-6.52, -5.28, 6.77], [-4.35, -4.05, 7.17], [-6.52, -1.57, 7.28], [-6.52, -7.64, 7.62], [-4.35, -6.47, 8.44], [-4.35, -3.61, 9.76], [-6.53, -2.36, 10.51], [-6.53, -8.39, 10.76], [-4.35, -5.94, 10.97], [-6.52, -4.71, 11.72], [-6.52, -1.92, 13.14], [-4.35, -0.69, 13.93], [-4.35, -6.71, 14.12], [-6.52, -4.27, 14.31], [-4.35, -3.03, 15.09], [-4.35, -0.25, 16.51], [-4.35, -7.47, 17.3], [-6.52, -5.03, 17.49], [-4.35, -2.59, 17.68], [-6.52, -1.35, 18.47], [-4.35, -7.03, 19.89], [-6.52, -5.79, 20.67], [-4.35, -3.35, 20.86], [-6.52, -0.91, 21.05], [-6.52, -8.14, 21.84], [-6.52, -5.36, 23.26], [-4.36, -4.14, 23.98], [-6.52, -1.67, 24.25], [-6.57, -7.69, 24.48], [-4.32, -6.53, 25.14], [-4.33, -3.61, 26.47], [-6.48, -2.53, 27.5], [-6.62, -8.38, 27.74], [-4.21, -6.16, 27.64], [-6.24, -4.9, 28.38], [-2.17, -5.28, 6.77], [-8.7, -4.05, 7.17], [-2.17, -1.57, 7.28], [-2.17, -7.64, 7.62], [-8.7, -6.47, 8.44], [-8.7, -3.61, 9.76], [-2.18, -2.36, 10.51], [-2.18, -8.39, 10.76], [-8.7, -5.94, 10.97], [-2.17, -4.71, 11.72], [-2.17, -1.92, 13.14], [-8.7, -0.69, 13.93], [-8.7, -6.71, 14.12], [-2.17, -4.27, 14.31], [-8.7, -3.03, 15.09], [-8.7, -0.25, 16.51], [-8.7, -7.47, 17.3], [-2.17, -5.03, 17.49], [-8.7, -2.59, 17.68], [-2.17, -1.35, 18.47], [-8.7, -7.03, 19.89], [-2.17, -5.79, 20.67], [-8.7, -3.35, 20.86], [-2.17, -0.91, 21.05], [-2.17, -8.14, 21.84], [-2.17, -5.36, 23.26], [-8.7, -4.11, 24.08], [-2.17, -1.66, 24.22], [-2.13, -7.7, 24.43], [-8.72, -6.4, 25.27], [-8.73, -3.6, 26.7], [-2.27, -2.31, 27.28], [-8.61, -0.1, 27.68], [-8.73, -5.8, 28.13], [-2.34, -4.62, 28.3], [-4.64, -2.56, 49.21], [-2.19, -0.66, 49.22], [-7.16, -2.4, 48.97], [-8.22, -6.66, 48.51], [-8.5, -3.44, 48.4], [-5.82, -1.35, 48.4], [-5.82, -4.13, 48.51], [-6.95, -8.32, 48.52], [-7.17, -0.2, 47.47], [-0.58, -1.84, 47.47], [-5.55, -2.18, 46.78], [-7.78, -3.92, 46.78], [-3.05, -2.08, 46.51], [-7.51, -1.95, 46.05], [-6.97, -5.46, 45.94], [-4.26, -3.35, 45.94], [-4.28, -0.5, 45.74], [-8.75, -0.33, 45.34], [-6.2, -0.13, 44.97], [-6.32, -7.0, 44.97], [-4.57, -2.26, 44.36], [-2.51, -0.66, 44.36], [-7.12, -2.45, 44.03], [-8.11, -6.81, 43.51], [-8.62, -3.32, 43.44], [-5.91, -1.2, 43.44], [-5.88, -4.06, 43.36], [-6.86, -8.42, 42.85], [-7.23, -0.15, 42.5], [-0.61, -1.75, 42.51], [-5.6, -2.26, 41.89], [-7.68, -3.87, 41.89], [-3.06, -2.07, 41.54], [-7.51, -1.95, 41.03], [-6.99, -5.44, 40.95], [-4.28, -3.32, 40.95], [-4.3, -0.46, 40.87], [-8.76, -0.33, 40.36], [-6.21, -0.14, 40.02], [-6.31, -7.0, 40.02], [-4.58, -2.26, 39.4], [-2.5, -0.65, 39.4], [-7.12, -2.45, 39.06], [-8.11, -6.81, 38.55], [-8.62, -3.32, 38.47], [-5.91, -1.2, 38.47], [-5.88, -4.06, 38.39], [-6.86, -8.42, 37.88], [-7.23, -0.15, 37.54], [-0.61, -1.75, 37.54], [-5.6, -2.26, 36.92], [-7.68, -3.87, 36.92], [-3.06, -2.07, 36.58], [-7.51, -1.95, 36.07], [-6.99, -5.44, 35.99], [-4.28, -3.32, 35.99], [-4.3, -0.46, 35.91], [-8.76, -0.33, 35.4], [-6.21, -0.16, 35.08], [-6.3, -7.0, 35.09], [-4.58, -2.26, 34.43], [-2.52, -0.64, 34.46], [-7.11, -2.47, 34.07], [-8.13, -6.79, 33.61], [-8.59, -3.31, 33.45], [-5.96, -1.21, 33.49], [-5.84, -4.04, 33.43], [-6.88, -8.42, 32.98], [-7.25, -0.11, 32.69], [-0.77, -1.78, 32.68], [-5.47, -2.29, 31.89], [-7.6, -3.99, 31.9], [-3.05, -2.04, 30.96], [-6.97, -2.5, 30.39], [-6.77, -5.66, 31.14], [-4.08, -3.57, 31.02], [-4.37, -0.43, 31.1], [-2.55, -8.41, 30.25], [-6.32, -0.46, 30.18], [-6.02, -7.07, 30.22], [-10.07, -6.79, 49.21], [-7.63, -4.89, 49.22], [-3.9, -6.63, 48.97], [-2.78, -2.42, 48.51], [-5.24, -7.67, 48.4], [-2.56, -5.58, 48.4], [-2.56, -8.37, 48.51], [-1.51, -4.08, 48.52], [-3.91, -4.43, 47.47], [-6.01, -6.07, 47.47], [-2.28, -6.41, 46.78], [-4.52, -8.15, 46.78], [-8.49, -6.31, 46.51], [-4.25, -6.18, 46.05], [-1.53, -1.23, 45.94], [-9.7, -7.58, 45.94], [-9.71, -4.73, 45.74], [-5.49, -4.57, 45.34], [-2.94, -4.37, 44.97], [-0.88, -2.77, 44.97], [-10.0, -6.49, 44.36], [-7.95, -4.89, 44.36], [-3.86, -6.68, 44.03], [-2.67, -2.58, 43.51], [-5.36, -7.55, 43.44], [-2.64, -5.43, 43.44], [-2.62, -8.29, 43.36], [-1.43, -4.19, 42.85], [-3.97, -4.38, 42.5], [-6.05, -5.99, 42.51], [-2.34, -6.49, 41.89], [-4.42, -8.1, 41.89], [-8.5, -6.31, 41.54], [-4.25, -6.18, 41.03], [-1.56, -1.2, 40.95], [-9.71, -7.55, 40.95], [-9.74, -4.69, 40.87], [-5.49, -4.57, 40.36], [-2.95, -4.38, 40.02], [-0.87, -2.77, 40.02], [-10.02, -6.49, 39.4], [-7.94, -4.89, 39.4], [-3.86, -6.68, 39.06], [-2.67, -2.58, 38.55], [-5.36, -7.55, 38.47], [-2.64, -5.43, 38.47], [-2.62, -8.29, 38.39], [-1.43, -4.19, 37.88], [-3.97, -4.38, 37.54], [-6.05, -5.99, 37.54], [-2.34, -6.49, 36.92], [-4.42, -8.1, 36.92], [-8.5, -6.31, 36.58], [-4.25, -6.18, 36.07], [-1.56, -1.2, 35.99], [-9.71, -7.55, 35.99], [-9.74, -4.69, 35.91], [-5.49, -4.57, 35.4], [-2.93, -4.36, 35.04], [-0.87, -2.77, 35.05], [-10.01, -6.47, 34.45], [-7.95, -4.87, 34.44], [-3.84, -6.68, 34.1], [-2.63, -2.61, 33.67], [-5.34, -7.52, 33.51], [-2.64, -5.46, 33.44], [-2.65, -8.31, 33.44], [-1.39, -4.21, 32.86], [-3.9, -4.27, 32.65], [-6.08, -6.0, 32.73], [-2.29, -6.59, 31.95], [-4.45, -8.21, 31.96], [-8.45, -6.37, 31.41], [-3.85, -6.74, 30.54], [-1.32, -1.39, 31.01], [-9.62, -7.79, 31.09], [-9.57, -4.6, 30.93], [-5.66, -4.37, 30.28], [-2.86, -4.68, 30.22], [-9.04, -2.7, 30.22]], "largest_force_eV_per_A": 0.013}, "run_times": ["structure search with the learned potential PET-MAD and D3 (230 atoms): 619 s on 16 vCPUs (AMD EPYC).", "r²SCAN+rVV10 potentials and edges of a bulk crystal in our DFT code, 2 runs (5 to 20 atoms): 4 to 5 s each on 16 vCPUs (AMD EPYC).", "HSE06 band edges of a bulk crystal in our DFT code, 2 runs (5 to 20 atoms): 8 to 11 s each on 16 vCPUs (AMD EPYC).", "r²SCAN+rVV10 relaxation of a slab in our DFT code, 3 runs (70 to 230 atoms): 100 to 625 s each on 16 vCPUs (Intel Xeon).", "r²SCAN+rVV10 single point of a slab in our DFT code (230 atoms): 293 s on 60 vCPUs (Intel Xeon).", "r²SCAN+rVV10 single point of a slab in our DFT code, 2 runs (70 to 160 atoms): 72 to 161 s each on 16 vCPUs (Intel Xeon)."]}